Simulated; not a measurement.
{"property": "segregation of a dopant, solute or vacancy to a planar fault", "host": "RhAl", "host_structure": "B2", "fault": "antiphase boundary on (1 1 0), with a shift of 1/2[1 -1 1]", "guest": "Ru on a site of Rh", "series": ["Guests on sites of Rh at the antiphase boundary on (1 1 0), with a shift of 1/2[1 -1 1] in B2 RhAl"], "definition": "A segregation energy is that of the cell with the guest at a site, less that with it at the reference, 11.6 Å from the fault's middle. A negative one means that the fault binds the guest. As the clean fault relaxed, its two sides moved 0.8 Å sideways from the ideal structure's.", "method": "r²SCAN, with plane waves and PAW, in a fixed periodic cell of 132 sites, in which the faults lie 23 Å apart and the guest 8.4 Å from its images. The learned potential PET-MAD, which knows no charge, relaxed 15 starts, with the guest or its neighbours pushed off each site. r²SCAN relaxed every atom, from each ideal site, keeping each start's symmetry. The plane waves faded out smoothly about a cutoff of 450 eV, with Gaussian smearing of 0.2 eV, and energies are taken to zero width. It was relaxed on 3×3×1 k-points, and its energy is on 9×8×2. The DFT code's search for lower electronic states ran on each final structure, on the coarser mesh, and included magnetic ones. PBEsol and RPBE repeated the main sites as single points on r²SCAN's structures, at 360 and 360 eV. The structures were scaled by 0.998 for PBEsol and 1.014 for RPBE, which brings the pure host to that functional's own volume. There is no spin–orbit coupling, and no vibration or temperature. Neighbours are listed out to 3.15 Å, or to 1.22 times the nearest one's distance if that is more.", "known_errors": "These segregation energies haven't been checked against measurements. Wider or longer cells, or denser k-meshes, moved the energies of ten substitutional solutes in nonmagnetic elemental metals by 0.005 eV (5%) on average, and at most by 0.02. Larger cells weren't tried in compounds. A search with three times the starts and no symmetry changed one of 13 cases drawn at random, none of them an interstitial, by over 0.01 eV. That was Ni in TiN, by 0.06, which can leave its site in several directions. A metal's expansion is an estimate, corrected by the finer mesh's stress and a guessed stiffness, and can differ by 0.05 Å from its relaxed structure's.", "segregation_energy_on_the_site_nearest_the_fault's_middle_eV": {"r2SCAN": 0.674, "PBEsol": 0.62, "RPBE": 0.594}, "agreement": "The methods agree on the sign. They span 0.08, or 13% of their mean size.", "lowest_site_near_the_fault": {"height_ang": 5.34, "segregation_energy_eV": {"r2SCAN": 0.153, "PBEsol": 0.144, "RPBE": 0.137}}, "sites": [{"height_ang": 1.15, "segregation_energy_eV": {"r2SCAN": 0.674, "PBEsol": 0.62, "RPBE": 0.594}, "r2SCAN": {"without_the_guest": {"neighbours_ang": "2 Al at 2.518, 1 Al at 2.560, 2 Al at 2.568, 2 Al at 2.594, 1 Rh at 2.924, 2 Rh at 2.979, 2 Rh at 2.995, 1 Rh at 3.028", "bader_charge_e": -2.16}, "neighbours_ang": "2 Al at 2.524, 1 Al at 2.544, 2 Al at 2.554, 2 Al at 2.583, 1 Rh at 2.949, 2 Rh at 2.966, 2 Rh at 2.982, 1 Rh at 3.055", "move_off_the_site_ang": 0.02, "bader_charge_e": -2.35, "segregation_on_the_coarser_mesh_eV": 0.666}}, {"height_ang": 3.26, "segregation_energy_eV": {"r2SCAN": 0.363, "PBEsol": 0.342, "RPBE": 0.327}, "r2SCAN": {"without_the_guest": {"neighbours_ang": "2 Al at 2.539, 4 Al at 2.580, 2 Al at 2.648, 1 Rh at 2.924, 1 Rh at 2.955, 1 Rh at 2.972, 2 Rh at 2.979, 1 Rh at 3.028", "bader_charge_e": -2.08}, "neighbours_ang": "2 Al at 2.521, 4 Al at 2.560, 2 Al at 2.614, 1 Rh at 2.948, 1 Rh at 2.980, 3 Rh at 2.992, 1 Rh at 3.047", "move_off_the_site_ang": 0.01, "bader_charge_e": -2.38, "segregation_on_the_coarser_mesh_eV": 0.37}}, {"height_ang": 5.34, "segregation_energy_eV": {"r2SCAN": 0.153, "PBEsol": 0.144, "RPBE": 0.137}, "r2SCAN": {"without_the_guest": {"neighbours_ang": "2 Al at 2.559, 4 Al at 2.580, 2 Al at 2.621, 1 Rh at 2.955, 2 Rh at 2.971, 3 Rh at 2.978", "bader_charge_e": -2.09}, "neighbours_ang": "2 Al at 2.537, 4 Al at 2.558, 2 Al at 2.595, 1 Rh at 2.977, 5 Rh at 2.993", "move_off_the_site_ang": 0.0, "bader_charge_e": -2.38, "segregation_on_the_coarser_mesh_eV": 0.162}}, {"height_ang": 9.54, "segregation_energy_eV": {"r2SCAN": 0.01}, "r2SCAN": {"without_the_guest": {"neighbours_ang": "6 Al at 2.579, 2 Al at 2.587, 3 Rh at 2.974, 3 Rh at 2.979", "bader_charge_e": -2.13}, "neighbours_ang": "6 Al at 2.557, 2 Al at 2.564, 6 Rh at 2.994", "move_off_the_site_ang": 0.0, "bader_charge_e": -2.41, "segregation_on_the_coarser_mesh_eV": 0.01}}, {"height_ang": 11.64, "role": "the reference", "stands_at_eV": 0.0, "r2SCAN": {"without_the_guest": {"neighbours_ang": "8 Al at 2.580, 6 Rh at 2.978", "bader_charge_e": -2.14}, "neighbours_ang": "8 Al at 2.558, 6 Rh at 2.994", "move_off_the_site_ang": 0.0, "bader_charge_e": -2.42}}], "relaxation_volume_at_the_reference_from_the_cell's_pressure_r2SCAN_ang3": -0.5, "clean_fault_r2SCAN": {"energy_mJ_per_m2": 744, "expansion_along_the_normal_ang": 0.2, "volume_for_each_site_ang3": 13.33}, "perfect_crystal_r2SCAN": {"space_group": "Pm-3m (221)", "unstrained_cell_to_which_the_indices_refer": {"a_ang": 2.979, "b_ang": 2.979, "c_ang": 2.979, "alpha": 90.0, "beta": 90.0, "gamma": 90.0}, "bulk_modulus_at_fixed_shape_and_sites_GPa": 213}, "structures_r2SCAN": {"about": "The atoms are those nearest the guest, in Å from it, with z along the fault's normal.", "cell_ang": [[0.0, 8.425, 0.0], [-8.936, 0.0, 0.0], [-1.489, 0.828, 23.366]], "at_a_height_of_1.15_ang": ["Ru 0.000 0.000 0.000", "Al -1.482 -0.070 2.042", "Al 1.483 -0.070 2.043", "Al -0.001 1.137 -2.276", "Al -1.472 2.086 -0.072", "Al 1.474 2.086 -0.072", "Al -1.483 -2.113 -0.054", "Al 1.485 -2.113 -0.055", "Rh 0.001 2.039 2.131", "Rh -1.486 -1.002 -2.362", "Rh 1.488 -1.003 -2.363", "Rh 2.981 0.006 0.012", "Rh -2.982 0.007 0.012", "Rh 0.001 -2.187 2.133", "Al -0.001 -3.089 -2.282", "Al 2.974 1.128 -2.286", "Al -2.977 1.128 -2.286", "Rh -2.980 2.036 2.120", "Rh 2.982 2.036 2.119", "Rh -0.001 -4.209 0.018", "Rh 0.001 -0.081 4.212", "Rh -2.980 -2.176 2.125", "Rh 2.982 -2.176 2.125", "Rh -1.495 3.226 -2.377", "Rh 1.497 3.226 -2.377", "Al 0.000 -0.918 -4.401"], "at_the_reference": ["Ru 0.000 0.000 0.000", "Al -1.476 0.000 -2.089", "Al -1.476 2.090 0.000", "Al -1.476 -2.090 0.000", "Al 1.476 0.000 2.089", "Al 1.476 2.090 0.000", "Al 1.476 -2.090 0.000", "Al -1.477 0.000 2.089", "Al 1.477 0.000 -2.089", "Rh 2.993 0.000 0.000", "Rh -2.993 0.000 0.000", "Rh 0.000 2.117 -2.118", "Rh 0.000 -2.118 -2.118", "Rh 0.000 2.118 2.118", "Rh 0.000 -2.117 2.118", "Rh 0.001 0.001 -4.208", "Rh -0.001 -0.001 4.208", "Rh 0.000 4.213 0.000", "Rh -2.980 2.110 2.106", "Rh -2.980 -2.110 2.106", "Rh 2.980 2.110 -2.106", "Rh 2.980 -2.110 -2.106", "Rh 2.980 2.110 2.106", "Rh -2.980 2.110 -2.106", "Rh 2.980 -2.110 2.106", "Rh -2.980 -2.110 -2.106"]}, "run_times": ["r²SCAN relaxation of the perfect crystal, in the DFT code (2 atoms): 13 s on 8 vCPUs (AMD EPYC).", "a search of a boundary's structures on the learned potential PET-MAD (22 atoms): 45 s on 16 vCPUs (AMD EPYC).", "r²SCAN relaxation of a fault, with single points of it and of the perfect crystal, in the DFT code (22 atoms): 514 s on 16 vCPUs (AMD EPYC).", "a search of a guest's sites and forms on the learned potential PET-MAD (132 atoms): 44 s on 16 vCPUs (AMD EPYC).", "r²SCAN runs of the wide cell without a guest, in the DFT code, 2 runs (132 atoms): 329 to 364 s each on 16 vCPUs (AMD EPYC, Intel Xeon).", "r²SCAN relaxation and single point of a guest at one site, in the DFT code, 5 runs (132 atoms): 1,218 to 3,090 s each on 16 vCPUs (Intel Xeon, Intel Xeon 6975P-C).", "PBEsol search for the perfect crystal's volume, in the DFT code (2 atoms): 5 s on 8 vCPUs (AMD EPYC).", "PBEsol single points on r²SCAN's structures, in the DFT code, 4 runs (132 atoms): 259 to 751 s each on 16 vCPUs (AMD EPYC 9R45, Intel Xeon 6975P-C).", "RPBE search for the perfect crystal's volume, in the DFT code (2 atoms): 7 s on 8 vCPUs (AMD EPYC).", "RPBE single points on r²SCAN's structures, in the DFT code, 4 runs (132 atoms): 543 to 773 s each on 16 vCPUs (AMD EPYC 9755, Intel Xeon 6975P-C)."]}